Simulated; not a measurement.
{"formula": "FeTaSe4", "space_group": "Pmn2_1", "property": "Bader charges", "method": {"name": "r²SCAN+rVV10, with Bader's analysis of the density", "program": "our DFT code", "known_error": "In our tests on over 100 crystals, our DFT code's and VASP's mean charges of an element differed by 0.01 e in the median, and by about 0.3 e at most, in perchlorates, where our DFT code's match a calculation with all the electrons."}, "notes": ["Sites are numbered by element in the order of the structure's list, and are given only where an element's atoms differ by 0.05 e or more.", "A Bader charge is not an oxidation state: in a salt it's usually smaller, and in an alloy it also counts how the atoms share the space.", "Our own script averages the atoms' charges, and gives any maximum of the density on a bond between two like atoms of a non-metal or metalloid to those atoms.", "Electrons between the atoms, as in an electride, count as an atom's unless the density has a maximum there.", "The values leave out spin–orbit coupling.", "The remaining notes are on the crystal's structure and ground state.", "r²SCAN+rVV10 can give a metal moments that are too large, or that the real one lacks, and can choose the wrong order."], "caution": "The crystal's structure or ground state is in some doubt; see the notes after the results.", "structure": {"cell": {"a": 3.439, "b": 11.755, "c": 12.421}, "sites": [["Fe", "2a", 0, 0.0369, 0], ["Fe", "2a", 0, 0.2409, 0.49], ["Ta", "2a", 0, 0.5548, 0.9956], ["Ta", "2a", 0, 0.7584, 0.4948], ["Se", "2a", 0, 0.0596, 0.3974], ["Se", "2a", 0, 0.1788, 0.8568], ["Se", "2a", 0, 0.3557, 0.1103], ["Se", "2a", 0, 0.3828, 0.6335], ["Se", "2a", 0, 0.5591, 0.3814], ["Se", "2a", 0, 0.7061, 0.8591], ["Se", "2a", 0, 0.8558, 0.0925], ["Se", "2a", 0, 0.9102, 0.6312]], "relaxed_in": "r²SCAN+rVV10", "starting_structure": "a guess, made by putting other elements into another crystal's structure, and relaxing or resizing it with learned potentials"}, "values": {"mean_charges_e": {"Fe": 0.64, "Ta": 1.79, "Se": -0.61}, "charges_of_unlike_sites_e": {"Se1": -0.33, "Se2": -0.7, "Se3": -0.81, "Se4": -0.7, "Se5": -0.82, "Se6": -0.58, "Se7": -0.33, "Se8": -0.59}, "mean_basin_volumes_Å3": {"Fe": 10.3, "Ta": 12.9, "Se": 25.6}}, "ground_state": {"method": "r²SCAN+rVV10", "program": "our DFT code", "energy_above_hull_meV_per_atom": 20, "magnetic_order": "antiferromagnetic", "kind_of_order_is_decided_in_this_method": false}, "notes_on_the_results": {"notes": ["The remaining notes are on the crystal's structure and ground state.", "The crystal's relaxation began in space group Pm with 24 atoms in the primitive cell, and ended within 0.03 Å of the higher symmetry of space group Pmn2_1.", "The magnetic order is undecided, since the lowest states are too close to rank with confidence.", "The ground state's bands, in r²SCAN+rVV10, touch or overlap only slightly, and that functional can close a real gap."]}, "run_times": {"this_property": ["Our DFT code, r²SCAN+rVV10 single point with Bader charges (48 atoms, 100 k-points, spin-polarised): 21 min on 16 vCPUs (AMD EPYC)."]}}